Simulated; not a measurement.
{"formula": "Ba4LuSbO8", "space_group": "Cmmm", "property": "orbital make-up of the electronic states", "method": {"name": "r²SCAN, with Löwdin's projections of the states", "program": "our DFT code", "known_error": "In our tests on 61 crystals, our DFT code and VASP agreed within 0.05 eV on a centre and 1 point on a share nine times in ten, but another choice of orbitals often changes a share by 10 to 60% of itself, and typically moves a centre by 0.1 eV, or by 0.3 for an early metal's d and 0.7 for a metal's p."}, "notes": ["Our DFT code projects the states on free atoms' orbitals, made orthogonal by Löwdin's method, and our own script averages over energy, so counts and shares are approximate.", "A shell's centre is the mean energy of the middle 80% of its filled states, over all its element's atoms, and its marks are the means around their 10% and 90% points. Its count includes its share of the bonds, so a formally empty shell has one too.", "What a shell has below the lowest energy that is counted, as in the 2s bands of N, O and F, is left out, so its count can be short.", "Energies are from the valence-band top, and states are counted down to −12 eV, or −17 for Ba 5p and Sb 5s. A shell may have gaps between its marks, so its centre is a mean and needn't be a level. Weight in a distant band can pull a mark far out, and the centre too.", "The shares of the highest filled and the lowest empty state are means over any states that are degenerate with them. Those within 0.3 eV can differ, since a flatter band nearby can outweigh that state.", "The rest of the states lies in shells that aren't named, such as most elements' outer s, or in no orbital, as between the atoms. Most metals' empty p shells aren't projected on, so their neighbours' counts and shares take in part of that weight.", "The empty d shell of Ba is projected on for the shares, and not for the counts.", "The d shells of Ba and Lu are wide enough to take in part of the neighbours' states, so their weight in the filled states can be too high.", "r²SCAN puts Lu's filled 4f levels too high, so their centre is too shallow, and their share of the highest filled states can be too high.", "These states are calculated without spin–orbit coupling, which would split Ba 5p, Lu 4f and Sb 5p.", "The remaining notes are on the crystal's structure and ground state.", "The gap in r²SCAN is typically 20 to 30% too narrow, by our tests."], "structure": {"cell": {"a": 5.889, "b": 13.503, "c": 5.909}, "sites": [["Ba", "4i", 0, 0.3524, 0], ["Ba", "4j", 0, 0.1477, 0.5], ["Lu", "2a", 0, 0, 0], ["Sb", "2c", 0.5, 0, 0.5], ["O", "4i", 0, 0.1636, 0], ["O", "4j", 0, 0.3498, 0.5], ["O", "8o", 0.2596, 0, 0.2646]], "relaxed_in": "r²SCAN", "starting_structure": "a guess, made by putting other elements into another crystal's structure, and relaxing or resizing it with learned potentials"}, "values": {"filled_shells": {"Ba 5p": {"electrons_per_atom": 5.9, "centre_eV": -11.15, "lower_mark_eV": -11.6, "upper_mark_eV": -10.3}, "Lu 5d": {"electrons_per_atom": 1.4, "centre_eV": -2.79, "lower_mark_eV": -8.2, "upper_mark_eV": -1.3}, "Lu 4f": {"electrons_per_atom": 14.0, "centre_eV": -1.76, "lower_mark_eV": -2.2, "upper_mark_eV": -1.1}, "Sb 5s": {"electrons_per_atom": 0.7, "centre_eV": -7.96, "lower_mark_eV": -8.3, "upper_mark_eV": -7.8}, "Sb 5p": {"electrons_per_atom": 1.1, "centre_eV": -4.7, "lower_mark_eV": -5.5, "upper_mark_eV": -3.7}, "O 2p": {"electrons_per_atom": 5.2, "centre_eV": -1.96, "lower_mark_eV": -4.7, "upper_mark_eV": -0.6}}, "shares_within_0.3_eV_of_the_valence_band_top_percent": {"O 2p": 78, "Lu 4f": 12, "Ba 5d": 4, "the rest": 5}, "shares_within_0.3_eV_of_the_conduction_band_bottom_percent": {"Ba 5d": 93, "O 2p": 2, "the rest": 5}, "shares_of_the_highest_filled_state_percent": {"O 2p": 82, "Lu 4f": 11, "Ba 5d": 2, "the rest": 5}, "shares_of_the_lowest_empty_state_percent": {"Ba 5d": 95, "the rest": 5}}, "ground_state": {"method": "r²SCAN", "program": "our DFT code", "energy_above_hull_meV_per_atom": 0, "magnetic_order": "none"}, "notes_on_the_results": {"notes": ["The highest energy at which Ba 5p holds most of the states is −10.59 eV, and the next band begins 2.30 eV above that."]}, "run_times": {"this_property": ["Our DFT code, r²SCAN single point with density of states, 2 runs (14 atoms, 5×5×5 k-mesh, 1,210-point k-mesh for the density of states): 42 to 54 s each on 16 vCPUs (Intel Xeon).", "Of these, the runs added for the analysis of the shells (methods run: r²SCAN) used 11 vCPU-minutes.", "Of these, the runs added for the analysis of the band edges (methods run: r²SCAN) used 14 vCPU-minutes.", "A calculation may also rest on runs that weren't added for it."]}}